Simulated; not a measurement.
{"formula": "Ba4TeSeAt2", "space_group": "P2/m", "property": "relaxed structure and formation energy", "method": {"name": "r²SCAN+rVV10", "program": "our DFT code", "known_error": "On compounds with a large volume per atom in our tests, it missed measured formation enthalpies by 0.06 eV per atom and volumes by 1.7% on average."}, "notes": ["A learned potential took the relaxation's first steps, and DFT finished it. No distortion of lower symmetry was looked for, except any that an order of spins or orbitals brings, so the crystal may be unstable against one.", "The values with spin–orbit coupling rest on a further run, with no atom moved. All the others leave it out. In our tests on six compounds, our DFT code and VASP differed by 0.01 eV per atom on average in the coupling's effect on the formation energy.", "The hull is built from a list of measured and predicted phases of these elements, in the same method. Most of those were relaxed by a learned potential and then loosely by DFT, which in a few left the potential's cell as it was.", "The states at the Fermi level are averaged over about 0.1 eV.", "A label such as Ba1 counts that element's sites, in the structure's order.", "Our list of phases has no other structure of this formula, so none was compared.", "Nearly all the compounds of At from which the hull is built are copies of like elements' compounds, so a missing competing phase is likelier than usual.", "Spin–orbit coupling, left out unless a result names it, is strong in At. In our r²SCAN tests it raised four astatides' formation energies by 0.2 eV per At atom, lowered KAtF₄'s by as much, and narrowed the astatides' gaps by up to 0.9 eV.", "Astatine has no stable isotope, so this crystal is radioactive."], "structure": {"cell": {"a": 8.418, "b": 4.851, "c": 8.687, "beta": 108.76}, "sites": [["Ba", "2m", 0.2737, 0, 0.7876], ["Ba", "2n", 0.2515, 0.5, 0.2198], ["Te", "1a", 0, 0, 0], ["Se", "1e", 0.5, 0.5, 0], ["At", "1f", 0, 0.5, 0.5], ["At", "1g", 0.5, 0, 0.5]], "relaxed_in": "r²SCAN+rVV10", "before_relaxation": {"source": "a guess, made by putting other elements into another crystal's structure, with its cell estimated from like compounds, by learned potentials and a fit to DFT's volumes", "space_group": "P2/m", "cell": {"a": 8.461, "b": 4.859, "c": 8.852, "beta": 108.34}, "sites": [["Ba", "2m", 0.2761, 0, 0.7898], ["Ba", "2n", 0.2504, 0.5, 0.2188], ["Te", "1a", 0, 0, 0], ["Se", "1e", 0.5, 0.5, 0], ["At", "1f", 0, 0.5, 0.5], ["At", "1g", 0.5, 0, 0.5]]}}, "values": {"formation_energy_eV_per_atom": -1.829, "energy_above_hull_meV_per_atom": 6, "band_gap_eV": 0.0, "states_at_fermi_level_per_eV_per_atom": 0.51, "unenhanced_sommerfeld_coefficient_mJ_per_K2_per_mol_of_atoms": 1.21, "density_g_per_cm3": 5.81, "volume_Å3_per_atom": 41.99, "magnetic_order": "none", "formation_energy_with_spin_orbit_eV_per_atom": -1.771, "band_gap_with_spin_orbit_eV": 0.0, "states_at_fermi_level_with_spin_orbit_per_eV_per_atom": 0.52, "dimensions_of_bonding": 3, "is_polar": false, "nearest_neighbours_Å": {"Ba–Se": 3.25, "Ba–Te": 3.38, "Ba–At": 3.59}, "neighbours": {"Ba1": "2 Se at 3.26 Å, 1 Te at 3.38 Å and 3 At (1 at 3.60 and 2 at 3.71 Å) [BaSe₂TeAt₃ octahedron, angles 82 to 96°]", "Ba2": "1 Se at 3.25 Å, 2 Te at 3.38 Å and 3 At (2 at 3.59 and 1 at 3.70 Å) [BaSeTe₂At₃ octahedron, angles 83 to 94°]", "Te": "6 Ba at 3.38 Å", "Se": "6 Ba (2 at 3.25 and 4 at 3.26 Å)", "At1": "6 Ba (2 at 3.70 and 4 at 3.71 Å)", "At2": "6 Ba (4 at 3.59 and 2 at 3.60 Å)"}, "lowest_mixture_of_other_formulas": [{"formula": "Ba2SeAt", "space_group": "R-3m", "share_of_atoms": 0.5, "formation_energy_eV_per_atom": -1.905, "structure_is_by_analogy": true}, {"formula": "Ba2TeAt", "space_group": "R-3m", "share_of_atoms": 0.5, "formation_energy_eV_per_atom": -1.766, "structure_is_by_analogy": true}], "energy_above_that_mixture_meV_per_atom": 6}, "notes_on_the_results": {"notes": ["Through its 1 Te and 2 Se, Ba1 shares edges with 3 Ba, and corners with 9 Ba (Ba–Se/Te–Ba 92 to 180°). Through its 2 Te and 1 Se, Ba2 shares edges with 3 Ba, and corners with 9 Ba (Ba–Se/Te–Ba 92 to 180°). That count leaves out At.", "The formation energy is relative to bcc Ba, trigonal Te, trigonal Se and solid At₂ (a calculated form, as the solid has never been made).", "The relaxed crystal is itself among the listed phases, one built by analogy with a form of Ba₄TeSeI₂.", "No moments survive from a start with parallel spins."]}, "run_times": {"relaxation_and_ground_state": ["The learned potential PET-MAD, first guess at the structure, which DFT may not use (8 atoms): 12 s on 4 vCPUs (AMD EPYC).", "Our DFT code, r²SCAN+rVV10 single point, 2 runs (8 atoms): 50 s (96 k-points, light settings) and 1.7 min (32 k-points, spin-polarised) on 4 vCPUs (Intel Xeon).", "Our DFT code, r²SCAN+rVV10 single point (8 atoms, 96 k-points, spin-polarised, light settings): 30 s on 16 vCPUs (Intel Xeon).", "Our DFT code, r²SCAN+rVV10 relaxation, 2 runs (8 atoms): 71 s (250 k-points, 6 steps) and 3.3 min (120 k-points, 17 steps) on 16 vCPUs.", "Our DFT code, r²SCAN+rVV10 single point with band energies (8 atoms, 140 k-points, bands at 216 k-points): 36 s on 16 vCPUs (Intel Xeon).", "Our DFT code, r²SCAN+rVV10 single point with density of states (8 atoms, 54 k-points, 432-point k-mesh for the density of states): 20 s on 16 vCPUs (Intel Xeon).", "Our DFT code, r²SCAN+rVV10+SOC single point with density of states (8 atoms, 54 k-points, 432-point k-mesh for the density of states): 2.1 min on 16 vCPUs (AMD EPYC).", "Together these used 2.3 vCPU-hours."]}}